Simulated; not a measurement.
{"formula": "Cs2Li3AlO4", "space_group": "Ibam", "property": "Bader charges", "method": {"name": "r²SCAN, with Bader's analysis of the density", "program": "our DFT code", "known_error": "In our tests on over 100 crystals, our DFT code's and VASP's mean charges of an element differed by 0.01 e in the median, and by about 0.3 e at most, in perchlorates, where our DFT code's match a calculation with all the electrons."}, "notes": ["A Bader charge is not an oxidation state: in a salt it's usually smaller, and in an alloy it also counts how the atoms share the space.", "Our own script averages the atoms' charges, and gives any maximum of the density on a bond between two like atoms of a non-metal or metalloid to those atoms.", "The remaining notes are on the crystal's structure and ground state.", "The gap in r²SCAN is typically 20 to 30% too narrow, by our tests."], "structure": {"cell": {"a": 4.978, "b": 9.873, "c": 11.87}, "sites": [["Cs", "8j", 0.2388, 0.1275, 0], ["Li", "4a", 0, 0, 0.25], ["Li", "8g", 0, 0.2399, 0.25], ["Al", "4b", 0.5, 0, 0.25], ["O", "16k", 0.2231, 0.3868, 0.1786]], "relaxed_in": "r²SCAN", "starting_structure": "a guess, made by putting other elements into another crystal's structure, and relaxing or resizing it with learned potentials"}, "values": {"mean_charges_e": {"Cs": 0.8, "Li": 0.88, "Al": 2.52, "O": -1.69}, "mean_basin_volumes_Å3": {"Cs": 29.9, "Li": 3.0, "Al": 3.6, "O": 18.3}}, "ground_state": {"method": "r²SCAN", "program": "our DFT code", "energy_above_hull_meV_per_atom": 0, "magnetic_order": "none"}, "run_times": {"this_property": ["Our DFT code, r²SCAN single point with Bader charges (20 atoms, 144 k-points): 39 s on 4 vCPUs (Intel Xeon)."]}}